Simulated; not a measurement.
{"series": "Ta clusters on bare WC(0001), ending in W", "what_changes": "the number of atoms", "about": "These values are gathered from the members' own records, and the series may have further members that aren't given here. A pair of members is compared in the methods that have both. The methods disagree on it if two put it in opposite orders, each by more than any stated margin, and it's otherwise too close to tell if one is within that margin. Signs are counted likewise. A percentage is null where the mean size is within the margin. Agreement between methods doesn't show that they're right.", "quantities": [{"quantity": "binding of the last atom, against a lone adatom, in eV", "methods_and_checks": ["Slab DFT in our DFT code, on the lowest flat and heaped clusters that a search with learned potentials and DFT found. Each semilocal method relaxed those, and any hybrid's or VASP's values are single points. A positive binding is a gain. One that breaks or much stretches a bond of the slab counts as reacted, and is used only where no other was found, or where most clusters react. A cluster is heaped if an atom sits on top of others, or stands over 1.2 Å above one and clearly further from the slab, so an upright one counts. Any other is called flat, and can be tilted, puckered or even three-dimensional. Either may be a saddle. This method missed our own marks against measurements. In r²SCAN+rVV10, dimers' binding on metals had a median error of 47% (0.09 eV; always guessing the measured median gives 34%), too strong in 6 of 14, with the right sign in 10 of 11 changes over 0.1 eV. Lone atoms' binding, nearly all on metals, had a median error of 26% (0.53 eV; always guessing the measured median gives 15%), too strong in 21 of 26, with the right sign in 48 of 62 changes over 0.1 eV. Whether the flat cluster of six is the lower gave the observed wetting in 50 of 59 pairs, and wrongly said 'wets' in 9 and 'does not wet' in 0, while guessing that metals alone are wetted gets 50. No nitride, silica or passivated face was among these. The search can miss a form's lowest cluster, and the slab, its mesh or a sheet's cell can be too small. A search of twice the effort from another seed, on 25 random pairs whose surface mostly stays intact, ended over 0.1 eV lower for 8 of 129 structures and as much higher for 1 (by at most 1.2 eV, or 11% of that one's binding against free atoms). It found 6 forms that the first hadn't, and missed 3. With a denser mesh (and a metal one layer thicker) or a wider sheet, the binding per atom of 12 clusters of four against free atoms moved by at most 0.09 eV (2%). Heaped less flat moved by at most 0.11 eV (10% of its mean size), but for one case whose new search missed the lowest heap, by 2.0 eV."], "members": [{"member": "2 atoms", "r²SCAN+rVV10": 0.52, "RPBE": 0.67, "PBEsol": 0.75}, {"member": "3 atoms", "r²SCAN+rVV10": 1.1, "RPBE": 1.19, "PBEsol": 1.28}, {"member": "4 atoms", "r²SCAN+rVV10": 1.0, "RPBE": 1.02, "PBEsol": 1.15}], "agreement": {"margin": 0.05, "all methods": {"on_each_member's_sign": {"agree": 3, "disagree": 0}, "on_each_pair's_order": {"agree": 3, "disagree": 0}}, "RPBE against r²SCAN+rVV10": {"on_each_member's_sign": {"agree": 3, "disagree": 0}, "on_each_pair's_order": {"agree": 3, "disagree": 0}, "mean_difference": 0.0867, "mean_absolute_difference_as_percent_of_the_mean_size": 9.9, "mean_absolute_difference_in_changes_between_members_as_percent_of_their_mean_size": 22.4}, "PBEsol against r²SCAN+rVV10": {"on_each_member's_sign": {"agree": 3, "disagree": 0}, "on_each_pair's_order": {"agree": 3, "disagree": 0}, "mean_difference": 0.187, "mean_absolute_difference_as_percent_of_the_mean_size": 21.4, "mean_absolute_difference_in_changes_between_members_as_percent_of_their_mean_size": 13.8}}}, {"quantity": "energy per atom over the bulk metal, in eV", "methods_and_checks": ["Slab DFT in our DFT code, on the lowest flat and heaped clusters that a search with learned potentials and DFT found. Each semilocal method relaxed those, and any hybrid's or VASP's values are single points. A positive binding is a gain. One that breaks or much stretches a bond of the slab counts as reacted, and is used only where no other was found, or where most clusters react. A cluster is heaped if an atom sits on top of others, or stands over 1.2 Å above one and clearly further from the slab, so an upright one counts. Any other is called flat, and can be tilted, puckered or even three-dimensional. Either may be a saddle. This method missed our own marks against measurements. In r²SCAN+rVV10, dimers' binding on metals had a median error of 47% (0.09 eV; always guessing the measured median gives 34%), too strong in 6 of 14, with the right sign in 10 of 11 changes over 0.1 eV. Lone atoms' binding, nearly all on metals, had a median error of 26% (0.53 eV; always guessing the measured median gives 15%), too strong in 21 of 26, with the right sign in 48 of 62 changes over 0.1 eV. Whether the flat cluster of six is the lower gave the observed wetting in 50 of 59 pairs, and wrongly said 'wets' in 9 and 'does not wet' in 0, while guessing that metals alone are wetted gets 50. No nitride, silica or passivated face was among these. The search can miss a form's lowest cluster, and the slab, its mesh or a sheet's cell can be too small. A search of twice the effort from another seed, on 25 random pairs whose surface mostly stays intact, ended over 0.1 eV lower for 8 of 129 structures and as much higher for 1 (by at most 1.2 eV, or 11% of that one's binding against free atoms). It found 6 forms that the first hadn't, and missed 3. With a denser mesh (and a metal one layer thicker) or a wider sheet, the binding per atom of 12 clusters of four against free atoms moved by at most 0.09 eV (2%). Heaped less flat moved by at most 0.11 eV (10% of its mean size), but for one case whose new search missed the lowest heap, by 2.0 eV."], "members": [{"member": "2 atoms", "r²SCAN+rVV10": 1.39, "RPBE": 1.3, "PBEsol": 1.4}, {"member": "3 atoms", "r²SCAN+rVV10": 1.11, "RPBE": 1.02, "PBEsol": 1.1}, {"member": "4 atoms", "r²SCAN+rVV10": 0.99, "RPBE": 0.92, "PBEsol": 0.98}], "agreement": {"margin": 0.04, "all methods": {"on_each_member's_sign": {"agree": 3, "disagree": 0}, "on_each_pair's_order": {"agree": 3, "disagree": 0}}, "RPBE against r²SCAN+rVV10": {"on_each_member's_sign": {"agree": 3, "disagree": 0}, "on_each_pair's_order": {"agree": 3, "disagree": 0}, "mean_difference": -0.0833, "mean_absolute_difference_as_percent_of_the_mean_size": 7.2, "mean_absolute_difference_in_changes_between_members_as_percent_of_their_mean_size": 5.0}, "PBEsol against r²SCAN+rVV10": {"on_each_member's_sign": {"agree": 3, "disagree": 0}, "on_each_pair's_order": {"agree": 3, "disagree": 0}, "mean_difference": -0.00333, "mean_absolute_difference_as_percent_of_the_mean_size": 0.9, "mean_absolute_difference_in_changes_between_members_as_percent_of_their_mean_size": 5.0}}}]}